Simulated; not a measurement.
{"formula": "Cm2CF2", "space_group": "P-3m1", "property": "a calculation that gave no result", "of": {"calculation": "magnetocrystalline anisotropy", "settings": {"functional": "r2SCAN", "self-consistent": true}}, "method": {"name": "magnetocrystalline anisotropy, for the crystal as relaxed in r²SCAN", "program": "dft"}, "notes": ["The remaining notes are on the crystal's structure and ground state.", "Nearly all the compounds of Cm from which the hull is built are copies of like elements' compounds, so a missing competing phase is likelier than usual.", "The gap in r²SCAN is typically 20 to 30% too narrow, by our tests.", "With spin–orbit coupling a gap in r²SCAN is usually too narrow, so it needn't be nearer the real one than the gap without.", "r²SCAN can choose the wrong magnetic order, or give one to a crystal that really has none."], "structure": {"cell": {"a": 3.788, "c": 6.557}, "sites": [["Cm", "2d", "1/3", "2/3", 0.2129], ["C", "1a", 0, 0, 0], ["F", "2d", "1/3", "2/3", 0.6116]], "relaxed_in": "r²SCAN", "starting_structure": "a guess, made by putting other elements into another crystal's structure, with its cell estimated from like compounds, by learned potentials and a fit to DFT's volumes"}, "ground_state": {"method": "r²SCAN", "program": "dft", "energy_above_hull_meV_per_atom": 0, "magnetic_order": "antiferromagnetic"}, "notes_on_the_results": {"notes": ["The anisotropy is not settled, since second variation fails for a 5f shell, and self-consistent runs alone aren't made for an order of so low a symmetry. The finest k-mesh has 54 points, with 97 empty bands and a smearing of 0.05 eV."]}, "run_times": {"this_calculation": ["r²SCAN single point with force-theorem magnetic anisotropy (10 atoms, 54 k-points, spin-polarised): 41 s on 4 vCPUs (Intel Xeon).", "pymatgen, Ewald sums of magnetic dipoles: 1 s on 4 vCPUs (AMD EPYC).", "Together these used 2.8 vCPU-minutes."]}}